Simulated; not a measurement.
{"material": "P-3m1 HfS₂(0001) on F-43m CuCl(111)A", "family": "junctions of semiconductors and insulators", "design": {"substrate": "CuCl", "film": "HfS2", "fit": 1}, "method": "One abrupt interface between two stoichiometric slabs in vacuum, at 0 K, with the film strained to the substrate. Indices are on the axes of each space group's standard setting. Each crystal was relaxed beforehand in r²SCAN+rVV10 in VASP. The learned potential PET-MAD ranked its faces and endings, and with D3 chose the arrangement, and but for magnetic metals and some other magnets set the film's thinning and inner displacements and each slab's far face, which DFT holds as they are. r²SCAN+rVV10 in our DFT code (PAW, 480 eV, dipole correction) relaxed up to 6 Å on each side of the interface, and the same atoms of each slab alone, for up to three pairs of endings. The values are those of the pair with the highest work of separation less the cost of its two cuts, which is the potential's. A further search with PET-MAD and D3 then tried CuCl(111)A with a further neutral ending. Its best pair of endings was relaxed in the same way, with its next if that was within 0.5 J/m², unless the potential put them over 1.5 J/m² behind the first search's best. They're ranked against single points of the first search's leading pair on that build, whose relaxed bare film they use where they share it. In that ranking the cuts' costs are from the bare slabs' DFT energies. Any lead of under 0.4 J/m² then counts as a tie, as does one against a further pair that rests on the cost of a slab whose two faces are unlike. Band edges are those of the unstrained bulk crystals in HSE06, plus any spin–orbit shift, lined up by the atoms' potentials in each slab's middle, and followed to the interface along any field there. The spin–orbit shifts of CuCl and HfS₂ are from r²SCAN in VASP.", "check_against_measurements": {"summary": "The valence offsets were compared with published measurements on 103 pairs, whatever face was measured, and the conduction offsets on 40, many of them derived from measured gaps. They were 0.91 and 0.93 eV off (root mean square). Half of the valence offsets were within 0.38 eV, but 19 missed by over 1 eV, and the worst by 3.9 eV. Sorted afterwards, those with a face that is said to be made neutral by a partly filled plane, or with a warning of a field, did no better than predicting no change, and those with a gap of over 6 eV were about 1.2 eV off. The work and the dipole are unchecked. About a fifth of the library was added after this comparison: most of its magnets, ordered alloys and semimetals, every crystal of over 24 atoms, and those with Pr, Nd or a noble gas.", "properties": {"valence offset": {"bar": "missed, with a mean error in a change of 0.92 eV, against a bar of 0.35 and 1.76 for predicting no change", "least_change_taken_as_resolved": "0.95 eV"}, "conduction offset": {"bar": "missed, with a mean error in a change of 0.70 eV, against a bar of 0.35 and 1.42 for predicting no change", "least_change_taken_as_resolved": "0.95 eV"}}}, "known_limit": "Our DFT code often warns that a k-mesh, which is shifted off Γ, lacks the crystal's symmetry. For 107 bulk crystals with that warning, the HSE06 gaps were within 0.1 eV of VASP's. Its effect on the slabs is untested.", "warnings": ["Nothing tests how far the two crystals would react in time, or whether this interface could be grown. Other faces, endings or oxygen contents can give very different values."], "caution": "Some of these results are doubtful; see the notes after them.", "substrate": {"formula": "CuCl", "space_group": "F-43m", "lattice_lengths_A": [5.329, 5.329, 5.329], "face": "(111)A", "cells_in_the_ending": 4, "outer_planes_before_relaxing": "Cu₃, Cl₄ at 0.8 Å", "on_the_relaxed_bare_face": "each element's outermost atom lies at a depth of 0.0 Å for Cl and 0.4 Å for Cu", "hse06_gap_eV": 2.36, "r2scan_rvv10_gap_without_spin_orbit_coupling_eV": 0.94, "spin_orbit_coupling_included": true, "bare_ionisation_energy_eV": 5.79, "bare_electron_affinity_eV": 3.42}, "film": {"formula": "HfS2", "space_group": "P-3m1", "lattice_lengths_A": [3.63, 3.63, 5.885], "face": "(0001)", "cells_in_the_ending": 1, "outer_planes_before_relaxing": "S, Hf at 1.4 Å, S at 2.9 Å", "on_the_relaxed_bare_face": "each element's outermost atom lies at a depth of 0.0 Å for S and 1.4 Å for Hf", "note": "The lattice lengths are the unstrained crystal's, and the bare levels the strained film's.", "hse06_gap_eV": 1.85, "r2scan_rvv10_gap_without_spin_orbit_coupling_eV": 1.33, "spin_orbit_coupling_included": true, "bare_ionisation_energy_eV": 6.94, "bare_electron_affinity_eV": 5.09}, "fit": "4 cells of HfS₂(0001) on 4 of CuCl(111)A, with [2-1-10] along [10-1], in 49.2 Å² and 112 atoms; the film is strained by +3.8% and +3.8% in the plane and −2.5% along its normal", "values": {"valence_offset_eV": -0.78, "conduction_offset_eV": -1.3, "work_of_separation_J_per_m2": 0.54, "shortest_distance_across_A": 2.22, "interface_dipole_eV": 0.37, "alignment": "staggered (type II), with the lower conduction edge in HfS₂ and the higher valence edge in CuCl"}, "standard_errors": {"valence_offset_eV": 0.2, "conduction_offset_eV": 0.2, "interface_dipole_eV": 0.2}, "definitions": {"valence_offset_eV": "The film's valence edge less the substrate's.", "conduction_offset_eV": "The film's conduction edge less the substrate's.", "work_of_separation_J_per_m2": "The energy to part the interface into two relaxed slabs, with the film still strained.", "shortest_distance_across_A": "The shortest distance between an atom of the substrate and one of the film.", "interface_dipole_eV": "How far joining raises the film's levels against the substrate's, from where a common vacuum level puts them.", "standard_errors": "Rough allowances for tied endings, a field in a slab, charge in r²SCAN's bands or a semimetal's gap on the k-mesh. They aren't statistical, and leave out the method's own error."}, "search": ["the learned potential PET-MAD, with D3's dispersion, relaxed 32 placings in its first search and 32 more in its further one, and has a work of separation of 0.58 J/m² for the reported placing", "CuCl(111)A is made neutral by a partly filled outer plane, and ends, before relaxing and in 4 cells of its face, in Cu₃, Cl₄ at 0.8 Å", "HfS₂ ends, before relaxing and in one cell of its face, in S, Hf at 1.4 Å, S at 2.9 Å"], "other_endings": ["in the same functional, on the earlier build, with CuCl ending in Cl, Cu₄ at 2.3 Å, which ranks 0.44 J/m² behind: valence offset −0.83 eV, conduction offset −1.35 eV, dipole −0.52 eV and work of separation 0.26 J/m², with a bare ionisation energy of 6.65 eV for CuCl and S–Cu nearest across (its joined cell's furthest atom, of Cl, moved 2.10 Å; less sure, for charge in r²SCAN's own bands, a rearranged joined cell and a rearranged bare slab)"], "bonding": "shortest distance across 2.22 Å (S–Cu, the film's atom first); contacts within 1.17 times their covalent radii and 0.7 Å of both atoms' shortest: S–Cu 6.1 per nm² at 2.22 Å", "structure": {"cell_A": [[7.537, 0.0, 0.0], [-3.768, 6.527, 0.0], [0.0, 0.0, 60.48]], "symbols": "Cu Cl Cl Cl Cl Cu Cu Cu Cu Cl Cl Cl Cl Cu Cu Cu Cu Cl Cl Cl Cl Cu Cu Cu Cu Cl Cl Cl Cl Cu Cu Cu Cu Cl Cl Cl Cl Cu Cu Cu Cu Cl Cl Cl Cl Cu Cu Cu Cu Cl Cl Cl Cl Cu Cu Cu Cu Cl Cl Cl Cl Cu Cu Cu S Hf S S Hf S S Hf S S Hf S S Hf S S Hf S S Hf S S Hf S S Hf S S Hf S S Hf S S Hf S S Hf S S Hf S S Hf S S Hf S", "substrate_atoms": 64, "positions_from_the_learned_potential_A": [[-0.73, 6.25, 8.23], [0.32, 4.44, 8.45], [1.87, 1.45, 7.82], [3.91, 4.38, 7.92], [5.86, 1.17, 8.02], [2.31, 5.63, 9.07], [3.94, 2.14, 8.55], [-2.58, 5.24, 9.58], [0.2, 1.12, 9.31], [1.88, 5.5, 11.39], [3.61, 2.29, 11.0], [-1.68, 5.34, 11.56], [-0.03, 2.17, 11.34], [-3.62, 6.44, 11.66], [5.46, 2.91, 12.09], [4.16, 0.5, 12.17], [1.82, 3.32, 12.06], [0.0, 0.0, 14.34], [5.65, 3.26, 14.34], [-0.0, 6.53, 14.34], [1.88, 3.26, 14.34], [1.88, 1.09, 15.11], [-0.0, 4.35, 15.11], [5.65, 1.09, 15.11], [3.77, 4.35, 15.11], [1.88, 1.09, 17.42], [-0.0, 4.35, 17.42], [5.65, 1.09, 17.42], [3.77, 4.35, 17.42], [3.77, 2.18, 18.19], [1.88, 5.44, 18.19], [0.0, 2.18, 18.19], [-1.88, 5.44, 18.19], [3.77, 2.18, 20.5], [1.88, 5.44, 20.5], [0.0, 2.18, 20.5], [-1.88, 5.44, 20.5], [5.65, 3.26, 21.27], [3.77, 6.53, 21.27], [1.88, 3.26, 21.27], [-0.0, 6.53, 21.27], [5.65, 3.26, 23.57], [3.77, 6.53, 23.57], [1.88, 3.26, 23.57], [-0.0, 6.53, 23.57], [-0.0, 4.35, 24.34], [1.88, 1.09, 24.34], [3.77, 4.35, 24.34], [5.65, 1.09, 24.34], [0.0, 4.34, 26.63], [1.88, 1.07, 26.63], [3.77, 4.35, 26.63], [5.67, 1.08, 26.63], [1.87, 5.43, 27.48], [3.78, 2.17, 27.41], [-1.86, 5.41, 27.49], [0.03, 2.19, 27.49], [1.91, 5.44, 29.72], [3.75, 2.15, 29.69], [-1.95, 5.44, 29.72], [-0.02, 2.1, 29.72], [-1.83, 3.28, 30.46], [-0.01, 6.43, 30.46], [1.8, 3.28, 30.46], [0.01, 2.12, 52.66], [0.0, 4.29, 51.29], [1.89, 3.21, 49.93], [0.01, 2.13, 46.92], [0.01, 4.3, 45.55], [1.89, 3.21, 44.17], [0.01, 2.13, 41.18], [0.01, 4.3, 39.8], [1.89, 3.21, 38.43], [-0.0, 2.15, 35.44], [-0.0, 4.32, 34.1], [1.87, 3.23, 32.69], [3.77, 2.12, 52.66], [3.77, 4.29, 51.29], [5.66, 3.21, 49.93], [3.78, 2.13, 46.92], [3.78, 4.3, 45.55], [5.66, 3.21, 44.17], [3.78, 2.13, 41.18], [3.78, 4.3, 39.8], [5.66, 3.21, 38.43], [3.76, 2.14, 35.42], [3.77, 4.34, 34.09], [5.65, 3.23, 32.69], [-1.88, 5.38, 52.66], [1.89, 1.03, 51.29], [0.0, 6.47, 49.93], [-1.88, 5.39, 46.92], [1.89, 1.04, 45.55], [0.01, 6.48, 44.17], [-1.88, 5.39, 41.18], [1.89, 1.04, 39.8], [0.01, 6.48, 38.43], [-1.88, 5.4, 35.45], [1.86, 1.04, 34.09], [-0.0, 6.49, 32.69], [1.89, 5.38, 52.66], [5.65, 1.03, 51.29], [3.77, 6.47, 49.93], [1.89, 5.39, 46.92], [5.66, 1.04, 45.55], [3.78, 6.48, 44.17], [1.89, 5.39, 41.18], [5.66, 1.04, 39.8], [3.78, 6.48, 38.43], [1.87, 5.4, 35.44], [5.67, 1.05, 34.09], [3.76, 6.49, 32.7]], "relaxed_positions_A": [[-0.73, 6.25, 8.23], [0.32, 4.44, 8.45], [1.87, 1.45, 7.82], [3.91, 4.38, 7.92], [5.86, 1.17, 8.02], [2.31, 5.63, 9.07], [3.94, 2.14, 8.55], [-2.58, 5.24, 9.58], [0.2, 1.12, 9.31], [1.88, 5.5, 11.39], [3.61, 2.29, 11.0], [-1.68, 5.34, 11.56], [-0.03, 2.17, 11.34], [-3.62, 6.44, 11.66], [5.46, 2.91, 12.09], [4.16, 0.5, 12.17], [1.82, 3.32, 12.06], [0.0, 0.0, 14.34], [5.65, 3.26, 14.34], [0.0, 6.53, 14.34], [1.88, 3.26, 14.34], [1.88, 1.09, 15.11], [0.0, 4.35, 15.11], [5.65, 1.09, 15.11], [3.77, 4.35, 15.11], [1.88, 1.09, 17.42], [0.0, 4.35, 17.42], [5.65, 1.09, 17.42], [3.77, 4.35, 17.42], [3.77, 2.18, 18.19], [1.88, 5.44, 18.19], [0.0, 2.18, 18.19], [-1.88, 5.44, 18.19], [3.77, 2.18, 20.5], [1.88, 5.44, 20.5], [0.0, 2.18, 20.5], [-1.88, 5.44, 20.5], [5.65, 3.26, 21.27], [3.77, 6.53, 21.27], [1.88, 3.26, 21.27], [0.0, 6.53, 21.27], [5.65, 3.26, 23.57], [3.77, 6.53, 23.57], [1.88, 3.26, 23.57], [0.0, 6.53, 23.57], [0.0, 4.35, 24.34], [1.88, 1.09, 24.34], [3.77, 4.35, 24.34], [5.65, 1.09, 24.34], [0.0, 4.34, 26.63], [1.88, 1.07, 26.64], [3.77, 4.35, 26.64], [5.66, 1.08, 26.64], [1.87, 5.43, 27.47], [3.77, 2.17, 27.4], [-1.87, 5.42, 27.48], [0.02, 2.19, 27.47], [1.92, 5.44, 29.72], [3.75, 2.15, 29.7], [-1.95, 5.45, 29.72], [-0.01, 2.09, 29.72], [-1.82, 3.29, 30.47], [-0.01, 6.41, 30.47], [1.79, 3.28, 30.47], [-0.0, 2.13, 52.69], [-0.0, 4.3, 51.32], [1.88, 3.22, 49.96], [0.0, 2.14, 46.95], [0.0, 4.31, 45.58], [1.88, 3.22, 44.2], [0.0, 2.14, 41.21], [0.0, 4.31, 39.83], [1.88, 3.22, 38.46], [-0.0, 2.15, 35.46], [-0.01, 4.32, 34.09], [1.87, 3.23, 32.69], [3.77, 2.13, 52.69], [3.76, 4.3, 51.32], [5.65, 3.22, 49.96], [3.77, 2.14, 46.95], [3.77, 4.31, 45.58], [5.65, 3.22, 44.2], [3.77, 2.14, 41.21], [3.77, 4.31, 39.83], [5.65, 3.22, 38.46], [3.76, 2.14, 35.42], [3.76, 4.34, 34.08], [5.65, 3.23, 32.69], [-1.88, 5.39, 52.69], [1.88, 1.04, 51.32], [-0.0, 6.48, 49.96], [-1.88, 5.4, 46.95], [1.88, 1.05, 45.58], [0.0, 6.49, 44.2], [-1.88, 5.4, 41.21], [1.88, 1.05, 39.83], [0.0, 6.49, 38.46], [-1.89, 5.4, 35.46], [1.86, 1.05, 34.08], [-0.01, 6.49, 32.69], [1.88, 5.39, 52.69], [5.65, 1.04, 51.32], [3.77, 6.48, 49.96], [1.89, 5.4, 46.95], [5.65, 1.05, 45.58], [3.77, 6.49, 44.2], [1.89, 5.4, 41.21], [5.65, 1.05, 39.83], [3.77, 6.49, 38.46], [1.88, 5.4, 35.46], [5.66, 1.05, 34.08], [3.76, 6.5, 32.7]], "largest_force_eV_per_A": 0.016}, "notes_on_the_results": {"warnings": ["CuCl's bare levels, and so the dipole, are those of its partly filled plane, and may be far from a real surface's. So may the line-up, where the crystals hardly bond.", "In the slab of HfS₂, the elements' potentials have shifted from the bulk's by amounts that differ by 0.31 eV, and their mean places its edges.", "In r²SCAN's narrower gaps the two crystals' bands overlap, so charge that passes between them may make the offsets too small.", "The comparison with measurements was made on an earlier build than this pair's runs, and wasn't repeated on theirs."]}, "run_times": ["structure search with the learned potential PET-MAD and D3 (112 atoms): 214 s on 16 vCPUs (AMD EPYC).", "r²SCAN+rVV10 potentials and edges of a bulk crystal in our DFT code, 2 runs (2 to 3 atoms): 4 to 5 s each on 16 vCPUs (AMD EPYC).", "HSE06 band edges of a bulk crystal in our DFT code, 2 runs (2 to 3 atoms): 5 to 8 s each on 16 vCPUs (AMD EPYC).", "r²SCAN+rVV10 relaxation of a slab in our DFT code, 3 runs (48 to 112 atoms): 37 to 624 s each on 16 vCPUs (AMD EPYC).", "r²SCAN+rVV10 single point of a slab in our DFT code, 3 runs (48 to 112 atoms): 28 to 261 s each on 16 vCPUs (AMD EPYC).", "structure search with the learned potential PET-MAD and D3 (112 atoms): 151 s on 16 vCPUs (Intel Xeon).", "r²SCAN+rVV10 single point of a slab in our DFT code, 2 runs (112 atoms): 216 to 305 s each on 16 vCPUs (Intel Xeon).", "r²SCAN+rVV10 single point of a slab in our DFT code, 3 runs (48 to 64 atoms): 69 to 141 s each on 8 vCPUs (Intel Xeon).", "potentials and band edges of a bulk crystal in our DFT code, in r²SCAN+rVV10, 2 runs (2 to 3 atoms): 4 to 5 s each on 16 vCPUs (AMD EPYC, Intel Xeon).", "r²SCAN+rVV10 relaxation of a slab in our DFT code (112 atoms): 655 s on 32 vCPUs (Intel Xeon).", "r²SCAN+rVV10 relaxation of a slab in our DFT code (64 atoms): 134 s on 16 vCPUs (Intel Xeon).", "energies of bare slabs, with their faces cut and relaxed, in the learned potential PET-MAD with D3 (64 atoms): 45 s on 4 vCPUs (Intel Xeon).", "HSE06 band edges of CuCl, at listed points and over the zone, in our DFT code (2 atoms): 9 s on 16 vCPUs (AMD EPYC).", "HSE06 band edges of HfS₂, at listed points and over the zone, in our DFT code (3 atoms): 14 s on 16 vCPUs (AMD EPYC)."]}